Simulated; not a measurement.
{"formula": "RuAl4", "space_group": "Cm", "property": "orbital make-up of the electronic states", "method": {"name": "r²SCAN, with Löwdin's projections of the states", "program": "our DFT code", "known_error": "In our tests on 61 crystals, our DFT code and VASP agreed within 0.05 eV on a centre and 1 point on a share nine times in ten, but another choice of orbitals often changes a share by 10 to 60% of itself, and typically moves a centre by 0.1 eV, or by 0.3 for an early metal's d and 0.7 for a metal's p."}, "notes": ["Our DFT code projects the states on free atoms' orbitals, made orthogonal by Löwdin's method, and our own script averages over energy, so counts and shares are approximate.", "A shell's centre is the mean energy of the middle 80% of its filled states, over all its element's atoms, and its marks are the means around their 10% and 90% points. Its count includes its share of the bonds, so a formally empty shell has one too.", "Energies are from the Fermi level, and states are counted down to −12 eV, or −17 for Al 3p. A shell may have gaps between its marks, so its centre is a mean and needn't be a level. Weight in a distant band can pull a mark far out, and the centre too.", "Densities of states are of both spins, and are converged to about 5%, except beside narrow peaks and in dips. Those at the Fermi level are averaged over about 0.1 eV, so beside a steep edge they take in its tail.", "The rest of the states lies in shells that aren't named, such as most elements' outer s, or in no orbital, as between the atoms. Most metals' empty p shells aren't projected on, so their neighbours' counts and shares take in part of that weight."], "structure": {"cell": {"a": 5.109, "b": 17.679, "c": 5.03, "beta": 100.52}, "sites": [["Ru", "2a", 0, 0, 0], ["Ru", "4b", 0.1458, 0.3574, 0.6659], ["Al", "2a", 0.493, 0, 0.8556], ["Al", "2a", 0.8385, 0, 0.4851], ["Al", "4b", 0.1543, 0.1195, 0.7792], ["Al", "4b", 0.2798, 0.228, 0.3994], ["Al", "4b", 0.3095, 0.3727, 0.1887], ["Al", "4b", 0.3295, 0.0739, 0.3202], ["Al", "4b", 0.4559, 0.2481, 0.9237]], "relaxed_in": "r²SCAN", "starting_structure": "a guess, made by putting other elements into another crystal's structure, and relaxing or resizing it with learned potentials"}, "values": {"filled_shells": {"Ru 4d": {"electrons_per_atom": 7.7, "centre_eV": -3.16, "lower_mark_eV": -5.4, "upper_mark_eV": -1.2}, "Al 3p": {"electrons_per_atom": 2.1, "centre_eV": -4.63, "lower_mark_eV": -8.9, "upper_mark_eV": -1.3}}, "states_at_the_fermi_level_per_eV_per_atom": 0.33, "mean_states_per_eV_per_atom_in_ranges_from_the_fermi_level": {"−1.5 to 0 eV": 0.27, "−0.3 to 0 eV": 0.32, "0 to 0.3 eV": 0.32, "0 to 1.5 eV": 0.35}, "shares_at_the_fermi_level_percent": {"Al 3p": 48, "Ru 4d": 36, "the rest": 17}, "states_at_the_fermi_level_per_eV_per_atom_of_its_element": {"Ru 4d": 0.59, "Al 3p": 0.2}}, "ground_state": {"method": "r²SCAN", "program": "our DFT code", "energy_above_hull_meV_per_atom": 47, "magnetic_order": "none"}, "notes_on_the_results": {"notes": ["Within 1.5 eV of the Fermi level the density of states, per eV and atom and averaged over about 0.1 eV, is highest (0.39) at the upper end of that range. Within 1.5 eV of the Fermi level it is lowest (0.14) at −1.25 eV."]}, "run_times": {"this_property": ["Our DFT code, r²SCAN single point with density of states (15 atoms, 448 k-points, 2,548-point k-mesh for the density of states): 98 s on 16 vCPUs (AMD EPYC)."]}}